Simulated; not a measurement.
{"material": "amorphous Si₄₆Y₂₈Al₂₆ oxynitride with 12% N", "family": "silicate, aluminate and oxynitride glasses", "design": {"Al": 26, "Mg": 0, "Sr": 0, "La": 0, "Y": 28, "Sc": 0, "Ta": 0, "Ti": 0, "nitrogen": 12}, "nominal_atomic_percent": {"Si": 17.48, "Y": 10.64, "Al": 9.88, "O": 54.57, "N": 7.44}, "method": "One small cell of this glass, which a learned potential quenched from the melt. r²SCAN in the DFT code relaxed the atoms without spin, in a cell whose volume the potential had set, and HSE06 was run on the result. A gap lies between a cell's highest filled and lowest empty levels at Γ, so tail and defect states count. The formation energy is from the elements' crystals and O₂ and N₂ molecules, with no correction. The quench is many orders of magnitude faster than any real melt's, and the glass has no hydrogen or pores, so a deposited film may be denser or lighter. This composition may crystallise, unmix or lose nitrogen when it is really melted.", "check_against_measurements": "None of these values has been checked against measurements.", "atoms_in_the_cell": {"Al": 8, "N": 6, "O": 43, "Si": 14, "Y": 8}, "shows_crystalline_order": false, "formation_energy_ev_per_atom": -2.966, "r2scan_gap_ev": 4.329, "hse06_gap_ev": 5.283, "relaxation": {"converged": true, "steps": 6, "energy_change_ev": -0.088, "largest_force_left_ev_per_angstrom": 0.053}, "structure_from_the_learned_potential": {"cubic_cell_side_angstrom": 10.083, "positions_angstrom": {"Al": [[1.847, 9.87, 2.548], [2.283, 6.804, 2.569], [0.046, 0.766, 7.27], [6.701, 0.236, 2.048], [7.836, 2.678, 7.992], [4.825, 9.47, 9.675], [0.0, 4.797, 2.223], [5.295, 3.545, 8.393]], "N": [[0.449, 6.537, 2.799], [1.589, 7.394, 5.276], [0.768, 9.822, 4.12], [6.993, 3.534, 4.743], [8.907, 8.795, 8.865], [6.85, 7.203, 7.341]], "O": [[5.554, 9.92, 3.836], [7.574, 8.846, 2.768], [5.54, 9.402, 6.279], [0.707, 1.843, 5.853], [6.826, 1.948, 2.462], [4.034, 7.161, 6.521], [2.592, 1.359, 2.573], [9.088, 1.913, 3.699], [9.623, 5.142, 0.497], [8.421, 4.137, 2.52], [2.918, 8.447, 2.562], [4.74, 4.803, 9.711], [9.079, 6.153, 8.179], [8.863, 3.728, 7.132], [5.372, 9.413, 1.261], [3.478, 6.259, 3.871], [2.701, 5.126, 6.32], [6.315, 9.953, 8.86], [7.539, 6.97, 0.038], [6.027, 7.297, 4.864], [3.763, 8.131, 9.15], [3.923, 3.617, 1.993], [1.282, 4.723, 8.572], [6.886, 3.435, 9.27], [3.035, 6.004, 1.15], [5.51, 4.33, 6.774], [10.043, 5.111, 5.081], [1.147, 7.051, 9.443], [0.872, 9.502, 1.117], [1.323, 1.408, 8.405], [3.211, 9.699, 5.246], [8.001, 0.257, 0.75], [6.404, 2.117, 7.165], [8.903, 0.37, 5.875], [4.721, 1.869, 5.349], [1.134, 9.426, 6.925], [1.309, 3.73, 2.538], [3.478, 0.56, 9.538], [3.689, 2.839, 8.242], [8.723, 1.231, 8.426], [8.88, 7.274, 5.001], [5.589, 5.741, 1.904], [2.187, 2.727, 0.336]], "Si": [[7.989, 7.394, 8.573], [5.874, 2.96, 5.848], [5.577, 7.72, 6.402], [7.876, 0.006, 9.226], [4.7, 0.253, 5.158], [1.683, 9.111, 5.405], [4.303, 4.991, 1.242], [2.701, 1.938, 9.12], [9.927, 1.023, 4.723], [0.222, 5.733, 9.216], [0.206, 6.63, 4.51], [2.999, 6.41, 5.422], [7.757, 2.87, 3.406], [2.472, 2.812, 1.934]], "Y": [[0.936, 3.863, 6.585], [3.164, 6.102, 8.633], [9.117, 8.356, 1.265], [7.848, 5.386, 6.008], [7.287, 4.92, 0.713], [7.603, 8.973, 4.911], [5.112, 7.822, 2.822], [1.705, 9.158, 9.201]]}}, "structure_relaxed_by_dft": {"cubic_cell_side_angstrom": 10.083, "positions_angstrom": {"Al": [[1.85, 9.876, 2.533], [2.282, 6.806, 2.588], [0.05, 0.776, 7.258], [6.688, 0.252, 2.05], [7.841, 2.677, 7.977], [4.824, 9.481, 9.68], [0.025, 4.793, 2.217], [5.282, 3.519, 8.365]], "N": [[0.45, 6.531, 2.807], [1.592, 7.396, 5.248], [0.759, 9.823, 4.097], [7.017, 3.525, 4.756], [8.892, 8.782, 8.896], [6.818, 7.195, 7.385]], "O": [[5.543, 9.914, 3.845], [7.586, 8.891, 2.792], [5.532, 9.402, 6.286], [0.744, 1.834, 5.847], [6.829, 1.966, 2.462], [4.029, 7.179, 6.527], [2.609, 1.352, 2.554], [9.113, 1.929, 3.687], [9.647, 5.131, 0.491], [8.442, 4.145, 2.53], [2.922, 8.449, 2.576], [4.694, 4.794, 9.688], [9.058, 6.146, 8.206], [8.88, 3.727, 7.127], [5.383, 9.394, 1.261], [3.501, 6.26, 3.884], [2.698, 5.144, 6.327], [6.315, 9.979, 8.883], [7.548, 6.951, 0.08], [6.042, 7.295, 4.885], [3.775, 8.13, 9.148], [3.937, 3.61, 1.982], [1.275, 4.723, 8.539], [6.879, 3.464, 9.236], [3.023, 6.0, 1.17], [5.483, 4.325, 6.744], [10.049, 5.123, 5.105], [1.164, 7.031, 9.438], [0.884, 9.487, 1.102], [1.319, 1.393, 8.407], [3.196, 9.702, 5.25], [7.994, 0.252, 0.762], [6.4, 2.134, 7.159], [8.903, 0.415, 5.867], [4.72, 1.867, 5.333], [1.1, 9.414, 6.909], [1.33, 3.731, 2.568], [3.445, 0.547, 9.571], [3.685, 2.794, 8.229], [8.715, 1.231, 8.426], [8.871, 7.279, 4.988], [5.588, 5.722, 1.874], [2.177, 2.737, 0.335]], "Si": [[7.973, 7.38, 8.611], [5.871, 2.959, 5.834], [5.577, 7.728, 6.408], [7.883, 0.012, 9.24], [4.686, 0.251, 5.163], [1.663, 9.11, 5.393], [4.287, 4.99, 1.229], [2.684, 1.922, 9.13], [9.945, 1.04, 4.718], [0.224, 5.729, 9.202], [0.196, 6.633, 4.514], [3.005, 6.422, 5.425], [7.77, 2.872, 3.407], [2.488, 2.811, 1.926]], "Y": [[0.954, 3.856, 6.559], [3.163, 6.093, 8.599], [9.117, 8.375, 1.28], [7.844, 5.384, 6.007], [7.298, 4.895, 0.713], [7.599, 9.0, 4.927], [5.113, 7.823, 2.83], [1.715, 9.141, 9.187]]}}, "run_times": ["a learned potential's quench at 7 K/ps in LAMMPS, 4 melts to a run, 4 runs (400 atoms): 3,305 to 3,688 s each on 4 vCPUs (Intel Xeon).", "a learned potential's quench of 6 small cells in LAMMPS (79 atoms): 219 s on 4 vCPUs (AMD EPYC).", "r²SCAN relaxation, 6 runs (79 atoms): 23 to 87 s each on 16 vCPUs (Intel Xeon).", "r²SCAN single point, 6 runs (79 atoms): 8 to 18 s each on 16 vCPUs (Intel Xeon).", "HSE06 single point, 6 runs (79 atoms): 17 to 30 s each on 16 vCPUs (Intel Xeon)."]}